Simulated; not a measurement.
{"material": "Pm-3m RbAu(100) on P4/nmm CaHCl(001)", "family": "junctions of semiconductors and insulators", "design": {"substrate": "CaHCl", "film": "RbAu", "fit": 1}, "method": "One abrupt interface between two stoichiometric slabs in vacuum, at 0 K, with the film strained to the substrate. Indices are on the axes of each space group's standard setting. Each crystal was relaxed beforehand in r²SCAN+rVV10 in VASP. The learned potential PET-MAD ranked its faces and endings, and with D3 chose the arrangement, and but for magnetic metals and some other magnets set the film's thinning and inner displacements and each slab's far face, which DFT holds as they are. r²SCAN+rVV10 in our DFT code (PAW, 480 eV, dipole correction) relaxed up to 6 Å on each side of the interface, and the same atoms of each slab alone, for up to three pairs of endings. The values are those of the pair with the highest work of separation less the cost of its two cuts, which is the potential's less what the bare slabs gain in DFT. Band edges are those of the unstrained bulk crystals in HSE06, plus any spin–orbit shift from r²SCAN in VASP, lined up by the atoms' potentials in each slab's middle, and followed to the interface along any field there.", "check_against_measurements": {"summary": "The valence offsets were compared with published measurements on 103 pairs, whatever face was measured, and the conduction offsets on 40, many of them derived from measured gaps. They were 0.91 and 0.93 eV off (root mean square). Half of the valence offsets were within 0.38 eV, but 19 missed by over 1 eV, and the worst by 3.9 eV. Sorted afterwards, those with a face that is said to be made neutral by a partly filled plane, or with a warning of a field, did no better than predicting no change, and those with a gap of over 6 eV were about 1.2 eV off. The work and the dipole are unchecked. About a fifth of the library was added after this comparison: most of its magnets, ordered alloys and semimetals, every crystal of over 24 atoms, and those with Pr, Nd or a noble gas.", "properties": {"valence offset": {"bar": "missed, with a mean error in a change of 0.92 eV, against a bar of 0.35 and 1.76 for predicting no change", "least_change_taken_as_resolved": "0.95 eV"}, "conduction offset": {"bar": "missed, with a mean error in a change of 0.70 eV, against a bar of 0.35 and 1.42 for predicting no change", "least_change_taken_as_resolved": "0.95 eV"}}}, "warnings": ["Nothing tests how far the two crystals would react in time, or whether this interface could be grown. Other faces, endings or oxygen contents can give very different values."], "caution": "Some of these results are doubtful; see the notes after them.", "substrate": {"formula": "CaHCl", "space_group": "P4/nmm", "lattice_lengths_A": [3.808, 3.808, 6.808], "face": "(001)", "cells_in_the_ending": 1, "outer_planes_before_relaxing": "Cl, Ca at 1.1 Å, H₂ at 2.4 Å", "on_the_relaxed_bare_face": "each element's outermost atom lies at a depth of 0.0 Å for Cl, 1.1 Å for Ca and 2.5 Å for H", "hse06_gap_eV": 4.92, "r2scan_rvv10_gap_without_spin_orbit_coupling_eV": 4.17, "spin_orbit_coupling_included": false, "bare_ionisation_energy_eV": 7.11, "bare_electron_affinity_eV": 2.19}, "film": {"formula": "RbAu", "space_group": "Pm-3m", "lattice_lengths_A": [4.047, 4.047, 4.047], "face": "(100)", "cells_in_the_ending": 2, "outer_planes_before_relaxing": "Au, Rb₂ at 2.0 Å", "on_the_relaxed_bare_face": "each element's outermost atom lies at a depth of 0.0 Å for Au and 1.7 Å for Rb", "note": "The lattice lengths are the unstrained crystal's, and the bare levels the strained film's.", "hse06_gap_eV": 0.18, "r2scan_rvv10_gap_without_spin_orbit_coupling_eV": 0.38, "spin_orbit_coupling_included": true, "bare_ionisation_energy_eV": 4.52, "bare_electron_affinity_eV": 4.34}, "fit": "8 cells of RbAu(100) on 9 of CaHCl(001), with [01-1] along [100], in 130.5 Å² and 258 atoms; the film is strained by −0.2% and −0.2% in the plane and +0.2% along its normal", "values": {"valence_offset_eV": 2.57, "conduction_offset_eV": -2.18, "work_of_separation_J_per_m2": 0.22, "shortest_distance_across_A": 3.03, "interface_dipole_eV": -0.03, "alignment": "straddling (type I), with the lower conduction edge in RbAu and the higher valence edge in RbAu"}, "standard_errors": {}, "definitions": {"valence_offset_eV": "The film's valence edge less the substrate's.", "conduction_offset_eV": "The film's conduction edge less the substrate's.", "work_of_separation_J_per_m2": "The energy to part the interface into two relaxed slabs, with the film still strained.", "shortest_distance_across_A": "The shortest distance between an atom of the substrate and one of the film.", "interface_dipole_eV": "How far joining raises the film's levels against the substrate's, from where a common vacuum level puts them."}, "search": ["the learned potential PET-MAD, with D3's dispersion, relaxed 32 placings of 2 pairs of endings, and has a work of separation of 0.22 J/m² for this one", "CaHCl ends, before relaxing and in one cell of its face, in Cl, Ca at 1.1 Å, H₂ at 2.4 Å", "RbAu(100) is made neutral by a partly filled outer plane, and ends, before relaxing and in 2 cells of its face, in Au, Rb₂ at 2.0 Å"], "other_endings": ["in the same DFT with RbAu ending in Rb, Au₂ at 2.0 Å, which ranks 0.08 J/m² behind: valence offset +5.51 eV, conduction offset +0.77 eV, dipole −0.22 eV and work of separation 0.10 J/m², with a bare ionisation energy of 1.38 eV for RbAu and Rb–Cl nearest across (its joined cell's furthest atom, of Rb, moved 0.61 Å; less sure, for charge in r²SCAN's own bands)"], "bonding": "shortest distance across 3.03 Å (Au–Cl, the film's atom first); contacts within 1.17 times their covalent radii and 0.7 Å of both atoms' shortest: Au–Ca 3.1 per nm² at 3.29–3.34 Å", "structure": {"cell_A": [[11.423, 0.0, 0.0], [0.0, 11.423, 0.0], [0.0, 0.0, 57.6]], "symbols": "Cl Ca H H Ca Cl Cl Ca H H Ca Cl Cl Ca H H Ca Cl Cl Ca H H Ca Cl Cl Ca H H Ca Cl Cl Ca H H Ca Cl Cl Ca H H Ca Cl Cl Ca H H Ca Cl Cl Ca H H Ca Cl Cl Ca H H Ca Cl Cl Ca H H Ca Cl Cl Ca H H Ca Cl Cl Ca H H Ca Cl Cl Ca H H Ca Cl Cl Ca H H Ca Cl Cl Ca H H Ca Cl Cl Ca H H Ca Cl Cl Ca H H Ca Cl Cl Ca H H Ca Cl Cl Ca H H Ca Cl Cl Ca H H Ca Cl Cl Ca H H Ca Cl Cl Ca H H Ca Cl Cl Ca H H Ca Cl Cl Ca H H Ca Cl Cl Ca H H Ca Cl Cl Ca H H Ca Cl Au Rb Rb Au Au Rb Rb Au Au Rb Rb Au Au Rb Rb Au Au Rb Rb Au Au Rb Rb Au Au Rb Rb Au Au Rb Rb Au Au Rb Rb Au Au Rb Rb Au Au Rb Rb Au Au Rb Rb Au Au Rb Rb Au Au Rb Rb Au Au Rb Rb Au Au Rb Rb Au Au Rb Rb Au Au Rb Rb Au Au Rb Rb Au Au Rb Rb Au Au Rb Rb Au Au Rb Rb Au Au Rb Rb Au Au Rb Rb Au", "substrate_atoms": 162, "positions_from_the_learned_potential_A": [[1.91, 0.01, 6.7], [0.0, 1.91, 7.85], [11.42, 0.0, 9.16], [1.9, 1.91, 9.16], [1.9, 0.0, 10.47], [0.0, 1.9, 11.53], [1.9, 0.0, 13.58], [0.0, 1.9, 14.63], [0.0, 0.0, 15.96], [1.9, 1.9, 15.96], [1.9, 0.0, 17.28], [0.0, 1.9, 18.34], [1.9, 0.0, 20.38], [0.03, 1.91, 21.46], [0.03, 0.01, 22.77], [1.91, 1.9, 22.86], [1.88, 11.41, 24.25], [11.32, 1.91, 25.21], [1.91, 3.81, 6.7], [0.0, 5.71, 7.85], [11.42, 3.81, 9.16], [1.9, 5.71, 9.16], [1.9, 3.81, 10.47], [0.0, 5.71, 11.53], [1.9, 3.81, 13.58], [0.0, 5.71, 14.63], [0.0, 3.81, 15.96], [1.9, 5.71, 15.96], [1.9, 3.81, 17.28], [0.0, 5.71, 18.34], [1.9, 3.81, 20.38], [0.03, 5.69, 21.4], [0.03, 3.8, 22.77], [1.91, 5.68, 22.77], [1.88, 3.83, 24.24], [11.29, 5.85, 24.99], [1.91, 7.62, 6.7], [0.0, 9.52, 7.85], [11.42, 7.62, 9.16], [1.9, 9.52, 9.16], [1.9, 7.62, 10.47], [0.0, 9.52, 11.53], [1.9, 7.62, 13.58], [0.0, 9.52, 14.63], [0.0, 7.62, 15.96], [1.9, 9.52, 15.96], [1.9, 7.62, 17.28], [0.0, 9.52, 18.34], [1.9, 7.62, 20.38], [0.03, 9.55, 21.41], [0.04, 7.61, 22.62], [1.91, 9.55, 22.78], [1.9, 7.62, 23.98], [11.28, 9.38, 25.0], [5.71, 0.01, 6.7], [3.81, 1.91, 7.85], [3.81, 0.0, 9.16], [5.71, 1.91, 9.16], [5.71, 0.0, 10.47], [3.81, 1.9, 11.53], [5.71, 0.0, 13.58], [3.81, 1.9, 14.63], [3.81, 0.0, 15.96], [5.71, 1.9, 15.96], [5.71, 0.0, 17.28], [3.81, 1.9, 18.34], [5.71, 0.0, 20.38], [3.81, 1.91, 21.56], [3.81, 0.0, 22.86], [5.7, 1.91, 22.86], [5.73, 11.4, 24.25], [3.8, 1.9, 25.35], [5.71, 3.81, 6.7], [3.81, 5.71, 7.85], [3.81, 3.81, 9.16], [5.71, 5.71, 9.16], [5.71, 3.81, 10.47], [3.81, 5.71, 11.53], [5.71, 3.81, 13.58], [3.81, 5.71, 14.63], [3.81, 3.81, 15.96], [5.71, 5.71, 15.96], [5.71, 3.81, 17.28], [3.81, 5.71, 18.34], [5.71, 3.81, 20.38], [3.81, 5.68, 21.46], [3.81, 3.8, 22.86], [5.7, 5.68, 22.78], [5.73, 3.83, 24.25], [3.8, 5.82, 25.22], [5.71, 7.62, 6.7], [3.81, 9.52, 7.85], [3.81, 7.62, 9.16], [5.71, 9.52, 9.16], [5.71, 7.62, 10.47], [3.81, 9.52, 11.53], [5.71, 7.62, 13.58], [3.81, 9.52, 14.63], [3.81, 7.62, 15.96], [5.71, 9.52, 15.96], [5.71, 7.62, 17.28], [3.81, 9.52, 18.34], [5.71, 7.62, 20.38], [3.81, 9.55, 21.46], [3.81, 7.62, 22.71], [5.7, 9.55, 22.78], [5.72, 7.62, 23.97], [3.8, 9.4, 25.22], [9.52, 0.01, 6.7], [7.62, 1.91, 7.85], [7.61, 0.0, 9.16], [9.52, 1.91, 9.16], [9.52, 0.0, 10.47], [7.62, 1.9, 11.53], [9.52, 0.0, 13.58], [7.62, 1.9, 14.63], [7.62, 0.0, 15.96], [9.52, 1.9, 15.96], [9.52, 0.0, 17.28], [7.62, 1.9, 18.34], [9.52, 0.0, 20.38], [7.58, 1.9, 21.47], [7.58, 0.0, 22.78], [9.52, 1.9, 22.71], [9.52, 11.41, 23.97], [7.73, 1.9, 25.22], [9.52, 3.81, 6.7], [7.62, 5.71, 7.85], [7.61, 3.81, 9.16], [9.52, 5.71, 9.16], [9.52, 3.81, 10.47], [7.62, 5.71, 11.53], [9.52, 3.81, 13.58], [7.62, 5.71, 14.63], [7.62, 3.81, 15.96], [9.52, 5.71, 15.96], [9.52, 3.81, 17.28], [7.62, 5.71, 18.34], [9.52, 3.81, 20.38], [7.59, 5.69, 21.4], [7.58, 3.8, 22.78], [9.52, 5.67, 22.62], [9.52, 3.82, 23.97], [7.76, 5.85, 25.02], [9.52, 7.62, 6.7], [7.62, 9.52, 7.85], [7.61, 7.62, 9.16], [9.52, 9.52, 9.16], [9.52, 7.62, 10.47], [7.62, 9.52, 11.53], [9.52, 7.62, 13.58], [7.62, 9.52, 14.63], [7.62, 7.62, 15.96], [9.52, 9.52, 15.96], [9.52, 7.62, 17.28], [7.62, 9.52, 18.34], [9.52, 7.62, 20.38], [7.59, 9.54, 21.4], [7.57, 7.62, 22.62], [9.51, 9.56, 22.62], [9.52, 7.61, 23.77], [7.75, 9.38, 25.01], [3.76, 7.62, 50.9], [3.75, 10.47, 49.23], [6.62, 7.63, 49.23], [3.75, 7.62, 47.15], [6.6, 10.48, 47.23], [3.76, 10.48, 45.2], [6.61, 7.62, 45.2], [3.76, 7.62, 43.17], [6.61, 10.48, 43.17], [3.76, 10.48, 41.15], [6.61, 7.62, 41.15], [3.76, 7.62, 39.12], [6.61, 10.48, 39.12], [3.76, 10.48, 37.09], [6.61, 7.62, 37.09], [3.76, 7.62, 35.07], [6.61, 10.48, 35.07], [3.76, 10.48, 33.04], [6.61, 7.62, 33.04], [3.77, 7.63, 30.99], [6.69, 10.39, 31.04], [3.78, 10.52, 29.23], [6.56, 7.62, 28.82], [6.39, 10.73, 27.44], [9.47, 7.62, 50.9], [9.46, 10.47, 49.23], [0.9, 7.63, 49.23], [9.46, 7.62, 47.15], [0.89, 10.48, 47.23], [9.47, 10.48, 45.2], [0.9, 7.62, 45.2], [9.47, 7.62, 43.17], [0.9, 10.48, 43.17], [9.47, 10.48, 41.15], [0.9, 7.62, 41.15], [9.47, 7.62, 39.12], [0.9, 10.48, 39.12], [9.47, 10.48, 37.09], [0.9, 7.62, 37.09], [9.47, 7.62, 35.07], [0.9, 10.48, 35.07], [9.47, 10.48, 33.04], [0.9, 7.62, 33.04], [9.44, 7.61, 30.79], [0.84, 10.41, 31.04], [9.47, 10.53, 28.85], [0.97, 7.63, 28.87], [1.15, 10.71, 27.46], [3.76, 1.91, 50.9], [3.75, 4.76, 49.23], [6.62, 1.91, 49.23], [3.75, 1.91, 47.15], [6.6, 4.77, 47.23], [3.76, 4.77, 45.2], [6.61, 1.91, 45.2], [3.76, 1.91, 43.17], [6.61, 4.77, 43.17], [3.76, 4.77, 41.15], [6.61, 1.91, 41.15], [3.76, 1.91, 39.12], [6.61, 4.77, 39.12], [3.76, 4.77, 37.09], [6.61, 1.91, 37.09], [3.76, 1.91, 35.07], [6.61, 4.77, 35.07], [3.76, 4.77, 33.04], [6.61, 1.91, 33.04], [3.75, 1.91, 31.18], [6.71, 4.85, 31.04], [3.79, 4.73, 29.26], [6.57, 1.9, 29.26], [6.39, 4.5, 27.44], [9.47, 1.91, 50.9], [9.46, 4.76, 49.23], [0.9, 1.91, 49.23], [9.46, 1.91, 47.15], [0.89, 4.77, 47.23], [9.47, 4.77, 45.2], [0.9, 1.91, 45.2], [9.47, 1.91, 43.17], [0.9, 4.77, 43.17], [9.47, 4.77, 41.15], [0.9, 1.91, 41.15], [9.47, 1.91, 39.12], [0.9, 4.77, 39.12], [9.47, 4.77, 37.09], [0.9, 1.91, 37.09], [9.47, 1.91, 35.07], [0.9, 4.77, 35.07], [9.47, 4.77, 33.04], [0.9, 1.91, 33.04], [9.47, 1.92, 31.0], [0.83, 4.84, 31.03], [9.47, 4.71, 28.83], [0.94, 1.91, 29.23], [1.16, 4.55, 27.47]], "relaxed_positions_A": [[1.91, 0.01, 6.7], [0.0, 1.91, 7.85], [11.42, 0.0, 9.16], [1.9, 1.91, 9.16], [1.9, 0.0, 10.47], [0.0, 1.9, 11.53], [1.9, 0.0, 13.58], [0.0, 1.9, 14.63], [0.0, 0.0, 15.96], [1.9, 1.9, 15.96], [1.9, 0.0, 17.28], [0.0, 1.9, 18.34], [1.9, 0.0, 20.38], [0.03, 1.9, 21.46], [0.03, 0.01, 22.78], [1.9, 1.9, 22.86], [1.88, 11.41, 24.24], [11.31, 1.91, 25.26], [1.91, 3.81, 6.7], [0.0, 5.71, 7.85], [11.42, 3.81, 9.16], [1.9, 5.71, 9.16], [1.9, 3.81, 10.47], [0.0, 5.71, 11.53], [1.9, 3.81, 13.58], [0.0, 5.71, 14.63], [0.0, 3.81, 15.96], [1.9, 5.71, 15.96], [1.9, 3.81, 17.28], [0.0, 5.71, 18.34], [1.9, 3.81, 20.38], [0.02, 5.69, 21.4], [0.03, 3.8, 22.78], [1.91, 5.68, 22.78], [1.88, 3.83, 24.24], [11.28, 5.85, 25.05], [1.91, 7.62, 6.7], [0.0, 9.52, 7.85], [11.42, 7.62, 9.16], [1.9, 9.52, 9.16], [1.9, 7.62, 10.47], [0.0, 9.52, 11.53], [1.9, 7.62, 13.58], [0.0, 9.52, 14.63], [0.0, 7.62, 15.96], [1.9, 9.52, 15.96], [1.9, 7.62, 17.28], [0.0, 9.52, 18.34], [1.9, 7.62, 20.38], [0.02, 9.54, 21.4], [0.04, 7.62, 22.63], [1.91, 9.55, 22.78], [1.89, 7.62, 23.97], [11.28, 9.37, 25.05], [5.71, 0.01, 6.7], [3.81, 1.91, 7.85], [3.81, 0.0, 9.16], [5.71, 1.91, 9.16], [5.71, 0.0, 10.47], [3.81, 1.9, 11.53], [5.71, 0.0, 13.58], [3.81, 1.9, 14.63], [3.81, 0.0, 15.96], [5.71, 1.9, 15.96], [5.71, 0.0, 17.28], [3.81, 1.9, 18.34], [5.71, 0.0, 20.38], [3.81, 1.9, 21.57], [3.81, -0.0, 22.87], [5.71, 1.9, 22.87], [5.73, 11.41, 24.25], [3.8, 1.9, 25.38], [5.71, 3.81, 6.7], [3.81, 5.71, 7.85], [3.81, 3.81, 9.16], [5.71, 5.71, 9.16], [5.71, 3.81, 10.47], [3.81, 5.71, 11.53], [5.71, 3.81, 13.58], [3.81, 5.71, 14.63], [3.81, 3.81, 15.96], [5.71, 5.71, 15.96], [5.71, 3.81, 17.28], [3.81, 5.71, 18.34], [5.71, 3.81, 20.38], [3.81, 5.68, 21.47], [3.81, 3.81, 22.87], [5.7, 5.68, 22.78], [5.73, 3.83, 24.25], [3.8, 5.83, 25.26], [5.71, 7.62, 6.7], [3.81, 9.52, 7.85], [3.81, 7.62, 9.16], [5.71, 9.52, 9.16], [5.71, 7.62, 10.47], [3.81, 9.52, 11.53], [5.71, 7.62, 13.58], [3.81, 9.52, 14.63], [3.81, 7.62, 15.96], [5.71, 9.52, 15.96], [5.71, 7.62, 17.28], [3.81, 9.52, 18.34], [5.71, 7.62, 20.38], [3.81, 9.55, 21.47], [3.81, 7.62, 22.72], [5.7, 9.55, 22.78], [5.72, 7.62, 23.97], [3.8, 9.4, 25.26], [9.52, 0.01, 6.7], [7.62, 1.91, 7.85], [7.61, 0.0, 9.16], [9.52, 1.91, 9.16], [9.52, 0.0, 10.47], [7.62, 1.9, 11.53], [9.52, 0.0, 13.58], [7.62, 1.9, 14.63], [7.62, 0.0, 15.96], [9.52, 1.9, 15.96], [9.52, 0.0, 17.28], [7.62, 1.9, 18.34], [9.52, 0.0, 20.38], [7.59, 1.9, 21.47], [7.59, 0.01, 22.78], [9.52, 1.9, 22.72], [9.52, 11.41, 23.97], [7.74, 1.91, 25.26], [9.52, 3.81, 6.7], [7.62, 5.71, 7.85], [7.61, 3.81, 9.16], [9.52, 5.71, 9.16], [9.52, 3.81, 10.47], [7.62, 5.71, 11.53], [9.52, 3.81, 13.58], [7.62, 5.71, 14.63], [7.62, 3.81, 15.96], [9.52, 5.71, 15.96], [9.52, 3.81, 17.28], [7.62, 5.71, 18.34], [9.52, 3.81, 20.38], [7.59, 5.69, 21.4], [7.58, 3.8, 22.78], [9.52, 5.67, 22.63], [9.52, 3.82, 23.97], [7.76, 5.85, 25.07], [9.52, 7.62, 6.7], [7.62, 9.52, 7.85], [7.61, 7.62, 9.16], [9.52, 9.52, 9.16], [9.52, 7.62, 10.47], [7.62, 9.52, 11.53], [9.52, 7.62, 13.58], [7.62, 9.52, 14.63], [7.62, 7.62, 15.96], [9.52, 9.52, 15.96], [9.52, 7.62, 17.28], [7.62, 9.52, 18.34], [9.52, 7.62, 20.38], [7.59, 9.54, 21.4], [7.57, 7.62, 22.63], [9.52, 9.56, 22.63], [9.52, 7.62, 23.78], [7.76, 9.37, 25.07], [3.77, 7.62, 50.86], [3.76, 10.47, 49.19], [6.63, 7.62, 49.2], [3.76, 7.62, 47.12], [6.61, 10.48, 47.2], [3.77, 10.48, 45.17], [6.62, 7.62, 45.17], [3.77, 7.62, 43.14], [6.62, 10.48, 43.14], [3.77, 10.48, 41.11], [6.62, 7.62, 41.11], [3.77, 7.62, 39.09], [6.62, 10.48, 39.09], [3.77, 10.48, 37.06], [6.62, 7.62, 37.06], [3.77, 7.62, 35.03], [6.62, 10.48, 35.03], [3.77, 10.48, 33.0], [6.62, 7.62, 33.0], [3.77, 7.63, 30.96], [6.72, 10.37, 30.95], [3.78, 10.53, 29.2], [6.55, 7.62, 28.71], [6.37, 10.75, 27.41], [9.48, 7.62, 50.86], [9.47, 10.47, 49.19], [0.91, 7.62, 49.2], [9.47, 7.62, 47.12], [0.9, 10.48, 47.2], [9.48, 10.48, 45.17], [0.91, 7.62, 45.17], [9.48, 7.62, 43.14], [0.91, 10.48, 43.14], [9.48, 10.48, 41.11], [0.91, 7.62, 41.11], [9.48, 7.62, 39.09], [0.91, 10.48, 39.09], [9.48, 10.48, 37.06], [0.91, 7.62, 37.06], [9.48, 7.62, 35.03], [0.91, 10.48, 35.03], [9.48, 10.48, 33.0], [0.91, 7.62, 33.0], [9.45, 7.61, 30.7], [0.82, 10.39, 30.96], [9.48, 10.54, 28.75], [0.97, 7.62, 28.76], [1.17, 10.73, 27.43], [3.77, 1.91, 50.86], [3.76, 4.76, 49.19], [6.63, 1.91, 49.2], [3.76, 1.91, 47.12], [6.61, 4.77, 47.2], [3.77, 4.77, 45.17], [6.62, 1.91, 45.17], [3.77, 1.91, 43.14], [6.62, 4.77, 43.14], [3.77, 4.77, 41.11], [6.62, 1.91, 41.11], [3.77, 1.91, 39.09], [6.62, 4.77, 39.09], [3.77, 4.77, 37.06], [6.62, 1.91, 37.06], [3.77, 1.91, 35.03], [6.62, 4.77, 35.03], [3.77, 4.77, 33.0], [6.62, 1.91, 33.0], [3.76, 1.91, 31.16], [6.73, 4.87, 30.95], [3.78, 4.72, 29.21], [6.57, 1.91, 29.22], [6.36, 4.49, 27.41], [9.48, 1.91, 50.86], [9.47, 4.76, 49.19], [0.91, 1.91, 49.2], [9.47, 1.91, 47.12], [0.9, 4.77, 47.2], [9.48, 4.77, 45.17], [0.91, 1.91, 45.17], [9.48, 1.91, 43.14], [0.91, 4.77, 43.14], [9.48, 4.77, 41.11], [0.91, 1.91, 41.11], [9.48, 1.91, 39.09], [0.91, 4.77, 39.09], [9.48, 4.77, 37.06], [0.91, 1.91, 37.06], [9.48, 1.91, 35.03], [0.91, 4.77, 35.03], [9.48, 4.77, 33.0], [0.91, 1.91, 33.0], [9.48, 1.91, 30.96], [0.81, 4.86, 30.95], [9.48, 4.7, 28.73], [0.95, 1.91, 29.2], [1.18, 4.52, 27.43]], "largest_force_eV_per_A": 0.046}, "notes_on_the_results": {"warnings": ["RbAu's bare levels, and so the dipole, are those of its partly filled plane, and may be far from a real surface's. So may the line-up, where the crystals hardly bond."]}, "run_times": ["structure search with the learned potential PET-MAD and D3 (258 atoms): 300 s on 16 vCPUs (AMD EPYC).", "r²SCAN+rVV10 potentials and edges of a bulk crystal in our DFT code, 2 runs (2 to 6 atoms): 3 to 4 s each on 16 vCPUs (AMD EPYC).", "HSE06 band edges of a bulk crystal in our DFT code, 2 runs (2 to 6 atoms): 4 to 6 s each on 16 vCPUs (AMD EPYC).", "r²SCAN+rVV10 relaxation of a slab in our DFT code, 5 runs (96 to 258 atoms): 68 to 2,050 s each on 16 vCPUs (AMD EPYC, Intel Xeon).", "r²SCAN+rVV10 single point of a slab in our DFT code, 5 runs (96 to 258 atoms): 75 to 387 s each on 16 vCPUs (AMD EPYC)."]}